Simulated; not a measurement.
{"material": "R-3m Ba₃As₂O₈(01-12) on F-43m GaAs(110)", "family": "junctions of semiconductors and insulators", "design": {"substrate": "GaAs", "film": "Ba3As2O8", "fit": 1}, "method": "One abrupt interface between two stoichiometric slabs in vacuum, at 0 K, with the film strained to the substrate. Indices are on the axes of each space group's standard setting. Each crystal was relaxed beforehand in r²SCAN+rVV10 in VASP. The learned potential PET-MAD ranked its faces and endings, and with D3 chose the arrangement, and but for magnetic metals and some other magnets set the film's thinning and inner displacements and each slab's far face, which DFT holds as they are. r²SCAN+rVV10 in our DFT code (PAW, 480 eV, dipole correction) relaxed up to 6 Å on each side of the interface, and the same atoms of each slab alone, for up to three pairs of endings. The values are those of the pair with the highest work of separation less the cost of its two cuts, which is the potential's less what the bare slabs gain in DFT. Band edges are those of the unstrained bulk crystals in HSE06, plus any spin–orbit shift from r²SCAN in VASP, lined up by the atoms' potentials in each slab's middle, and followed to the interface along any field there.", "check_against_measurements": {"summary": "The valence offsets were compared with published measurements on 103 pairs, whatever face was measured, and the conduction offsets on 40, many of them derived from measured gaps. They were 0.91 and 0.93 eV off (root mean square). Half of the valence offsets were within 0.38 eV, but 19 missed by over 1 eV, and the worst by 3.9 eV. Sorted afterwards, those with a face that is said to be made neutral by a partly filled plane, or with a warning of a field, did no better than predicting no change, and those with a gap of over 6 eV were about 1.2 eV off. The work and the dipole are unchecked. About a fifth of the library was added after this comparison: most of its magnets, ordered alloys and semimetals, every crystal of over 24 atoms, and those with Pr, Nd or a noble gas.", "properties": {"valence offset": {"bar": "missed, with a mean error in a change of 0.92 eV, against a bar of 0.35 and 1.76 for predicting no change", "least_change_taken_as_resolved": "0.95 eV"}, "conduction offset": {"bar": "missed, with a mean error in a change of 0.70 eV, against a bar of 0.35 and 1.42 for predicting no change", "least_change_taken_as_resolved": "0.95 eV"}}}, "known_limit": "Our DFT code often warns that a k-mesh, which is shifted off Γ, lacks the crystal's symmetry. For 107 bulk crystals with that warning, the HSE06 gaps were within 0.1 eV of VASP's. Its effect on the slabs is untested.", "warnings": ["Nothing tests how far the two crystals would react in time, or whether this interface could be grown. Other faces, endings or oxygen contents can give very different values."], "substrate": {"formula": "GaAs", "space_group": "F-43m", "lattice_lengths_A": [5.65, 5.65, 5.65], "face": "(110)", "cells_in_the_ending": 1, "outer_planes_before_relaxing": "GaAs, GaAs at 2.0 Å", "on_the_relaxed_bare_face": "each element's outermost atom lies at a depth of 0.0 Å for As and 0.7 Å for Ga", "hse06_gap_eV": 1.31, "r2scan_rvv10_gap_without_spin_orbit_coupling_eV": 1.02, "spin_orbit_coupling_included": true, "bare_ionisation_energy_eV": 5.17, "bare_electron_affinity_eV": 3.86}, "film": {"formula": "Ba3As2O8", "space_group": "R-3m", "lattice_lengths_A": [5.752, 5.752, 21.204], "face": "(01-12)", "cells_in_the_ending": 1, "outer_planes_before_relaxing": "BaO, O at 0.5 Å, As at 1.2 Å, BaO₄ at 2.0 Å", "on_the_relaxed_bare_face": "each element's outermost atom lies at a depth of 0.0 Å for O, 0.5 Å for Ba and 1.2 Å for As", "note": "The lattice lengths are the unstrained crystal's, and the bare levels the strained film's.", "hse06_gap_eV": 6.27, "r2scan_rvv10_gap_without_spin_orbit_coupling_eV": 5.1, "spin_orbit_coupling_included": true, "bare_ionisation_energy_eV": 6.89, "bare_electron_affinity_eV": 0.62}, "fit": "1 cell of Ba₃As₂O₈(01-12) on 2 of GaAs(110), with [2-1-10] along [001], in 45.1 Å² and 100 atoms; the film is strained by +2.3% and −1.8% in the plane and −0.1% along its normal", "values": {"valence_offset_eV": -3.87, "conduction_offset_eV": 1.1, "work_of_separation_J_per_m2": 0.84, "shortest_distance_across_A": 2.04, "interface_dipole_eV": -2.15, "alignment": "straddling (type I), with the lower conduction edge in GaAs and the higher valence edge in GaAs"}, "standard_errors": {}, "definitions": {"valence_offset_eV": "The film's valence edge less the substrate's.", "conduction_offset_eV": "The film's conduction edge less the substrate's.", "work_of_separation_J_per_m2": "The energy to part the interface into two relaxed slabs, with the film still strained.", "shortest_distance_across_A": "The shortest distance between an atom of the substrate and one of the film.", "interface_dipole_eV": "How far joining raises the film's levels against the substrate's, from where a common vacuum level puts them."}, "search": ["the learned potential PET-MAD, with D3's dispersion, relaxed 32 placings, and has a work of separation of 0.83 J/m² for this one", "GaAs ends, before relaxing and in one cell of its face, in GaAs, GaAs at 2.0 Å", "Ba₃As₂O₈ ends, before relaxing and in one cell of its face, in BaO, O at 0.5 Å, As at 1.2 Å, BaO₄ at 2.0 Å"], "other_endings": [], "bonding": "shortest distance across 2.04 Å (O–Ga, the film's atom first); contacts within 1.17 times their covalent radii and 0.7 Å of both atoms' shortest: O–Ga 4.4 per nm² at 2.04 Å, Ba–As 4.4 per nm² at 3.12–3.17 Å", "structure": {"cell_A": [[0.0, 5.65, 0.0], [-7.99, 0.0, 0.0], [0.0, 0.0, 56.0]], "symbols": "Ga As Ga As Ga As Ga As Ga As Ga As Ga As Ga As Ga As Ga As Ga As Ga As Ga As Ga As Ga As Ga As Ga As Ga As Ga As Ga As Ga As Ga As Ga As Ga As O Ba O As O O Ba O O As O Ba O O Ba O As O O Ba O O As O Ba O O Ba O As O O Ba O O As O Ba O O Ba O As O O Ba O O As O Ba O", "substrate_atoms": 48, "positions_from_the_learned_potential_A": [[-2.0, 2.42, 7.88], [-4.0, 1.23, 7.21], [-4.0, 0.01, 9.37], [-2.0, 4.25, 9.47], [-2.0, 2.81, 11.46], [-4.0, 1.39, 11.43], [-3.99, 0.0, 13.45], [-2.0, 4.24, 13.45], [-2.0, 2.82, 15.44], [-3.99, 1.41, 15.44], [-3.99, 0.0, 17.44], [-2.0, 4.24, 17.44], [-2.0, 2.82, 19.44], [-3.99, 1.41, 19.44], [-3.99, 0.0, 21.44], [-2.0, 4.24, 21.44], [-2.0, 2.82, 23.43], [-3.99, 1.41, 23.43], [-4.02, 5.65, 25.45], [-1.99, 4.27, 25.38], [-2.03, 2.79, 27.29], [-4.0, 1.41, 27.45], [-3.86, 5.54, 29.39], [-2.07, 3.95, 29.35], [-6.0, 2.42, 7.88], [-0.01, 1.23, 7.21], [-0.0, 0.01, 9.37], [-6.0, 4.25, 9.47], [-5.99, 2.81, 11.46], [-0.0, 1.39, 11.43], [-7.99, 0.0, 13.45], [-5.99, 4.24, 13.45], [-5.99, 2.82, 15.44], [0.0, 1.41, 15.44], [0.0, 0.0, 17.44], [-5.99, 4.24, 17.44], [-5.99, 2.82, 19.44], [-7.99, 1.41, 19.44], [-7.99, 0.0, 21.44], [-5.99, 4.24, 21.44], [-5.99, 2.82, 23.43], [0.0, 1.41, 23.43], [-7.96, 0.01, 25.45], [-5.99, 4.21, 25.44], [-5.95, 2.9, 27.53], [-7.98, 1.46, 27.43], [-0.13, 5.42, 29.2], [-5.92, 4.25, 29.57], [-5.98, 3.1, 48.79], [-6.66, 0.27, 48.29], [-3.2, 3.08, 48.03], [-4.8, 3.1, 47.57], [-0.3, 1.67, 46.75], [-0.3, 4.54, 46.76], [-2.64, 0.28, 46.61], [-5.06, 4.5, 46.59], [-5.07, 1.7, 46.58], [-0.5, 3.11, 45.87], [-2.02, 3.11, 45.12], [-6.71, 0.28, 44.75], [-7.28, 3.11, 44.66], [-3.81, 0.26, 44.21], [-4.41, 3.1, 44.07], [-1.08, 0.3, 43.69], [-2.62, 0.28, 43.0], [-6.07, 4.55, 42.31], [-6.13, 1.64, 42.33], [-0.46, 3.11, 42.16], [-2.83, 1.66, 42.02], [-2.78, 4.57, 41.99], [-6.29, 0.28, 41.33], [-7.82, 0.32, 40.61], [-4.51, 3.1, 40.31], [-5.09, 0.25, 40.12], [-1.65, 3.14, 39.7], [-2.23, 0.28, 39.52], [-6.91, 3.05, 39.22], [-0.45, 3.11, 38.49], [-3.9, 1.73, 37.81], [-3.96, 4.46, 37.83], [-6.28, 0.28, 37.66], [-0.66, 4.48, 37.51], [-0.61, 1.75, 37.49], [-4.12, 3.1, 36.83], [-5.66, 3.07, 36.13], [-2.35, 0.29, 35.78], [-2.95, 3.12, 35.58], [-7.48, 0.27, 35.21], [-0.04, 3.09, 35.13], [-4.69, 0.24, 34.65], [-6.26, 0.26, 34.02], [-1.9, 4.58, 32.95], [-1.84, 1.64, 33.19], [-4.17, 3.09, 33.1], [-6.45, 1.68, 33.14], [-6.49, 4.47, 33.16], [-1.97, 0.37, 32.07], [-3.46, 0.61, 31.24], [-0.0, 3.06, 31.6], [-0.6, 0.51, 31.04]], "relaxed_positions_A": [[-2.0, 2.42, 7.88], [-4.0, 1.23, 7.21], [-4.0, 0.01, 9.37], [-2.0, 4.25, 9.47], [-2.0, 2.81, 11.46], [-4.0, 1.39, 11.43], [-3.99, 0.0, 13.45], [-2.0, 4.24, 13.45], [-2.0, 2.82, 15.44], [-3.99, 1.41, 15.44], [-3.99, 0.0, 17.44], [-2.0, 4.24, 17.44], [-2.0, 2.82, 19.44], [-3.99, 1.41, 19.44], [-3.99, 0.0, 21.44], [-2.0, 4.24, 21.44], [-2.0, 2.82, 23.43], [-3.99, 1.41, 23.43], [-4.03, 5.64, 25.44], [-1.99, 4.27, 25.39], [-2.03, 2.79, 27.3], [-4.01, 1.41, 27.45], [-3.86, 5.57, 29.39], [-2.08, 3.96, 29.37], [-6.0, 2.42, 7.88], [-0.01, 1.23, 7.21], [-0.0, 0.01, 9.37], [-6.0, 4.25, 9.47], [-5.99, 2.81, 11.46], [-0.0, 1.39, 11.43], [-7.99, 0.0, 13.45], [-5.99, 4.24, 13.45], [-5.99, 2.82, 15.44], [0.0, 1.41, 15.44], [0.0, 0.0, 17.44], [-5.99, 4.24, 17.44], [-5.99, 2.82, 19.44], [-7.99, 1.41, 19.44], [-7.99, 0.0, 21.44], [-5.99, 4.24, 21.44], [-5.99, 2.82, 23.43], [0.0, 1.41, 23.43], [-7.96, 0.01, 25.44], [-6.0, 4.21, 25.44], [-5.95, 2.91, 27.53], [-7.97, 1.46, 27.45], [-0.14, 5.42, 29.2], [-5.92, 4.28, 29.56], [-5.99, 3.08, 48.74], [-6.67, 0.25, 48.24], [-3.2, 3.06, 47.98], [-4.81, 3.07, 47.53], [-0.31, 1.64, 46.7], [-0.31, 4.52, 46.71], [-2.65, 0.26, 46.56], [-5.06, 4.48, 46.55], [-5.08, 1.68, 46.54], [-0.5, 3.08, 45.83], [-2.02, 3.09, 45.07], [-6.72, 0.26, 44.71], [-7.28, 3.09, 44.61], [-3.82, 0.24, 44.16], [-4.42, 3.08, 44.02], [-1.09, 0.28, 43.65], [-2.62, 0.26, 42.95], [-6.07, 4.53, 42.27], [-6.13, 1.61, 42.29], [-0.46, 3.08, 42.11], [-2.84, 1.63, 41.97], [-2.78, 4.55, 41.94], [-6.3, 0.25, 41.28], [-7.83, 0.3, 40.56], [-4.52, 3.08, 40.26], [-5.1, 0.22, 40.07], [-1.66, 3.11, 39.65], [-2.23, 0.26, 39.47], [-6.92, 3.02, 39.17], [-0.45, 3.08, 38.45], [-3.91, 1.71, 37.76], [-3.97, 4.44, 37.78], [-6.29, 0.26, 37.61], [-0.67, 4.46, 37.46], [-0.62, 1.72, 37.44], [-4.13, 3.08, 36.78], [-5.69, 3.05, 36.14], [-2.36, 0.26, 35.71], [-2.96, 3.1, 35.54], [-7.49, 0.25, 35.18], [-0.04, 3.07, 35.06], [-4.71, 0.22, 34.68], [-6.26, 0.23, 34.0], [-1.88, 4.58, 32.96], [-1.81, 1.63, 33.2], [-4.15, 3.06, 33.0], [-6.43, 1.66, 33.12], [-6.47, 4.44, 33.15], [-1.95, 0.36, 32.08], [-3.44, 0.63, 31.26], [0.02, 3.04, 31.55], [-0.58, 0.5, 31.05]], "largest_force_eV_per_A": 0.056}, "run_times": ["structure search with the learned potential PET-MAD and D3 (100 atoms): 244 s on 16 vCPUs (AMD EPYC).", "r²SCAN+rVV10 potentials and edges of a bulk crystal in our DFT code, 2 runs (2 to 13 atoms): 8 to 9 s each on 16 vCPUs (AMD EPYC, Intel Xeon).", "HSE06 band edges of a bulk crystal in our DFT code, 2 runs (2 to 13 atoms): 11 to 15 s each on 16 vCPUs (AMD EPYC, Intel Xeon).", "r²SCAN+rVV10 relaxation of a slab in our DFT code, 3 runs (48 to 100 atoms): 30 to 321 s each on 16 vCPUs (AMD EPYC).", "r²SCAN+rVV10 single point of a slab in our DFT code, 3 runs (48 to 100 atoms): 30 to 144 s each on 16 vCPUs (AMD EPYC)."]}